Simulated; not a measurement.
{"formula": "RbReF8", "space_group": "P4/nmm", "property": "orbital make-up of the electronic states", "method": {"name": "r²SCAN, with Löwdin's projections of the states", "program": "our DFT code", "known_error": "In our tests on 61 crystals, our DFT code and VASP agreed within 0.05 eV on a centre and 1 point on a share nine times in ten, but another choice of orbitals often changes a share by 10 to 60% of itself, and typically moves a centre by 0.1 eV, or by 0.3 for an early metal's d and 0.7 for a metal's p."}, "notes": ["Our DFT code projects the states on free atoms' orbitals, made orthogonal by Löwdin's method, and our own script averages over energy, so counts and shares are approximate.", "A shell's centre is the mean energy of the middle 80% of its filled states, over all its element's atoms, and its marks are the means around their 10% and 90% points. Its count includes its share of the bonds, so a formally empty shell has one too.", "What a shell has below the lowest energy that is counted, as in the 2s bands of N, O and F, is left out, so its count can be short.", "Energies are from the valence-band top, and states are counted down to −12 eV, or −17 for Rb 4p. A shell may have gaps between its marks, so its centre is a mean and needn't be a level. Weight in a distant band can pull a mark far out, and the centre too.", "The shares of the highest filled and the lowest empty state are means over any states that are degenerate with them. Those within 0.3 eV can differ, since a flatter band nearby can outweigh that state.", "The rest of the states lies in shells that aren't named, such as most elements' outer s, or in no orbital, as between the atoms. Most metals' empty p shells aren't projected on, so their neighbours' counts and shares take in part of that weight.", "These states are calculated without spin–orbit coupling, which would split Rb 4p and Re 5d.", "The remaining notes are on the crystal's structure and ground state.", "The gap of a halide in r²SCAN is typically 25 to 35% too narrow, by our tests."], "values": {"filled_shells": {"Rb 4p": {"electrons_per_atom": 6.0, "centre_eV": -6.39, "lower_mark_eV": -6.5, "upper_mark_eV": -5.5}, "Re 5d": {"electrons_per_atom": 3.4, "centre_eV": -5.35, "lower_mark_eV": -5.7, "upper_mark_eV": -4.8}, "F 2p": {"electrons_per_atom": 5.4, "centre_eV": -2.17, "lower_mark_eV": -5.2, "upper_mark_eV": -0.5}}, "shares_within_0.3_eV_of_the_valence_band_top_percent": {"F 2p": 100}, "shares_within_0.3_eV_of_the_conduction_band_bottom_percent": {"Re 5d": 59, "F 2p": 38, "the rest": 3}, "shares_of_the_highest_filled_state_percent": {"F 2p": 100}, "shares_of_the_lowest_empty_state_percent": {"Re 5d": 59, "F 2p": 38, "the rest": 4}}, "structure": {"origin_choice": 2, "cell": {"a": 7.526, "c": 5.023}, "sites": [["Rb", "2a", 0.75, 0.25, 0], ["Re", "2c", 0.25, 0.25, 0.391], ["F", "8i", 0.25, 0.0374, 0.5913], ["F", "8j", 0.1004, 0.1004, 0.183]], "relaxed_in": "r²SCAN", "starting_structure": "a guess, made by putting other elements into another crystal's structure, and relaxing or resizing it with learned potentials"}, "ground_state": {"method": "r²SCAN", "program": "our DFT code", "energy_above_hull_meV_per_atom": 0, "magnetic_order": "none"}, "notes_on_the_results": {"notes": ["The highest energy at which Rb 4p holds most of the states is −6.30 eV, and the next band begins 0.65 eV above that."]}, "run_times": {"this_property": ["Our DFT code, r²SCAN single point with density of states (20 atoms, 80 k-points, 704-point k-mesh for the density of states): 27 s on 16 vCPUs (Intel Xeon)."]}}